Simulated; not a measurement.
{"formula": "Sr2SnN2", "space_group": "Cmce", "property": "plasma frequency and Fermi velocity", "method": {"name": "r²SCAN", "program": "The DFT code and BoltzTraP2 26.3.1", "known_error": "In our tests on 28 metals, its plasma frequencies missed the measured ones by 13% in the median and were mostly too high, most of all in the magnets Fe and FeSn, at 1.7 and 2.6 times the measured."}, "notes": ["The sums over the Fermi surface are at 300 K, without spin–orbit coupling. The plasma frequency is Drude's, unscreened. All electrons are taken to have one mean free path λ, which isn't calculated. Correlations that make electrons heavier are left out."], "caution": "Some of these results are doubtful; see the notes after them.", "values": {"plasma_frequency_eV": 0.97, "rms_fermi_velocity_1e5_m_per_s": 3.83, "resistivity_times_mean_free_path_1e-16_ohm_m2": 224, "lowest_plasma_frequency_eV": 0.27, "highest_plasma_frequency_eV": 1.52, "resistivity_times_mean_free_path_along_best_axis_1e-16_ohm_m2": 97.0, "resistivity_times_mean_free_path_along_worst_axis_1e-16_ohm_m2": null}, "structure": {"cell": {"a": 5.435, "b": 11.75, "c": 12.643}, "sites": [["Sr", "8f", 0, 0.0422, 0.1403], ["Sr", "8f", 0, 0.1414, 0.55], ["Sn", "8f", 0, 0.2433, 0.3153], ["N", "8f", 0, 0.0708, 0.3586], ["N", "8f", 0, 0.1553, 0.949]], "relaxed_in": "r²SCAN", "starting_structure": "a guess, made by putting other elements into another crystal's structure, and relaxing or resizing it with learned potentials"}, "ground_state": {"method": "r²SCAN", "program": "dft", "energy_above_hull_meV_per_atom": 5, "magnetic_order": "none"}, "notes_on_the_results": {"notes": ["The plasma frequency is 1.52 eV along a, 0.65 along c and 0.27 along b, with a root mean square of 0.97. On their own k-mesh, these sums have 0.049 states per eV and atom at the Fermi level.", "The resistivity times λ is 97.0 × 10⁻¹⁶ Ω m² along a, 417 along c and 1400 along b, with a harmonic mean of 224. A product of over 999 isn't given as a value, since it is only rough, and the k-mesh's noise can make it far too low.", "These figures aren't quite converged: between the two densest k-meshes that were used, the lowest, the middle and the highest plasma frequency differ by 0.02, 0.04 and 0.04 eV, and their root mean square by 3%.", "A check of the slopes at some points suggests that the interpolation makes the plasma frequency about 4% too low.", "In this method it has few carriers, whose number rests on a slight overlap of the bands, so these figures are only rough.", "The remaining notes are on the crystal's structure and ground state.", "The crystal lies 5 meV per atom above another structure of this formula, one built by analogy with a form of Sr₂GeN₂, in space group P4_2/mbc.", "The ground state's bands, in r²SCAN, touch or overlap only slightly, and that functional can close a real gap."]}, "run_times": {"this_property": ["r²SCAN single point with band energies, 25 runs (20 atoms, 144 k-points): from 17 s (bands at 50 k-points) to 2.0 min (bands at 1,337 k-points) on 16 vCPUs (AMD EPYC), summing to 27 min.", "BoltzTraP2, band interpolation and Boltzmann transport, 5 runs (20 atoms, 4 bands): from 3 s (50 irreducible k-points) to 20 s (1,712 irreducible k-points) on 4 vCPUs (AMD EPYC), summing to 35 s.", "BoltzTraP2, band interpolation and Boltzmann transport, 2 runs (20 atoms, 4 bands): 60 s (4,581 irreducible k-points) and 8.0 min (12,032 irreducible k-points) on 32 vCPUs.", "Together these used 12 vCPU-hours."]}}